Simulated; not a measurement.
{"material": "Immm Rb₂PtS₂(001) on Pnna GeAsSe(001)", "family": "junctions of semiconductors and insulators", "design": {"substrate": "GeAsSe", "film": "Rb2PtS2", "fit": 1}, "method": "One abrupt interface between two stoichiometric slabs in vacuum, at 0 K, with the film strained to the substrate. Indices are on the axes of each space group's standard setting. Each crystal was relaxed beforehand in r²SCAN+rVV10 in VASP. The learned potential PET-MAD ranked its faces and endings, and with D3 chose the arrangement, and but for magnetic metals and some other magnets set the film's thinning and inner displacements and each slab's far face, which DFT holds as they are. r²SCAN+rVV10 in our DFT code (PAW, 480 eV, dipole correction) relaxed up to 6 Å on each side of the interface, and the same atoms of each slab alone, for up to three pairs of endings. The values are those of the pair with the highest work of separation less the cost of its two cuts, which is the potential's less what the bare slabs gain in DFT. Band edges are those of the unstrained bulk crystals in HSE06, plus any spin–orbit shift from r²SCAN in VASP, lined up by the atoms' potentials in each slab's middle, and followed to the interface along any field there.", "check_against_measurements": {"summary": "The valence offsets were compared with published measurements on 103 pairs, whatever face was measured, and the conduction offsets on 40, many of them derived from measured gaps. They were 0.91 and 0.93 eV off (root mean square). Half of the valence offsets were within 0.38 eV, but 19 missed by over 1 eV, and the worst by 3.9 eV. Sorted afterwards, those with a face that is said to be made neutral by a partly filled plane, or with a warning of a field, did no better than predicting no change, and those with a gap of over 6 eV were about 1.2 eV off. The work and the dipole are unchecked. About a fifth of the library was added after this comparison: most of its magnets, ordered alloys and semimetals, every crystal of over 24 atoms, and those with Pr, Nd or a noble gas.", "properties": {"valence offset": {"bar": "missed, with a mean error in a change of 0.92 eV, against a bar of 0.35 and 1.76 for predicting no change", "least_change_taken_as_resolved": "0.95 eV"}, "conduction offset": {"bar": "missed, with a mean error in a change of 0.70 eV, against a bar of 0.35 and 1.42 for predicting no change", "least_change_taken_as_resolved": "0.95 eV"}}}, "known_limit": "Our DFT code often warns that a k-mesh, which is shifted off Γ, lacks the crystal's symmetry. For 107 bulk crystals with that warning, the HSE06 gaps were within 0.1 eV of VASP's. Its effect on the slabs is untested.", "warnings": ["Nothing tests how far the two crystals would react in time, or whether this interface could be grown. Other faces, endings or oxygen contents can give very different values."], "caution": "Some of these results are doubtful; see the notes after them.", "substrate": {"formula": "GeAsSe", "space_group": "Pnna", "lattice_lengths_A": [5.091, 10.189, 11.843], "face": "(001)", "cells_in_the_ending": 1, "outer_planes_before_relaxing": "As₂Se₂, Ge₃ at 1.6 Å, Ge at 1.8 Å", "on_the_relaxed_bare_face": "each element's outermost atom lies at a depth of 0.0 Å for Se, 0.3 Å for As and 1.5 Å for Ge", "hse06_gap_eV": 2.28, "r2scan_rvv10_gap_without_spin_orbit_coupling_eV": 1.83, "spin_orbit_coupling_included": true, "bare_ionisation_energy_eV": 6.04, "bare_electron_affinity_eV": 3.76}, "film": {"formula": "Rb2PtS2", "space_group": "Immm", "lattice_lengths_A": [3.641, 7.262, 9.792], "face": "(001)", "cells_in_the_ending": 1, "outer_planes_before_relaxing": "Rb, PtS₂ at 1.9 Å", "on_the_relaxed_bare_face": "each element's outermost atom lies at a depth of 0.0 Å for Rb, 1.6 Å for Pt and 1.7 Å for S", "note": "The lattice lengths are the unstrained crystal's, and the bare levels the strained film's.", "hse06_gap_eV": 2.41, "r2scan_rvv10_gap_without_spin_orbit_coupling_eV": 1.5, "spin_orbit_coupling_included": true, "bare_ionisation_energy_eV": 2.25, "bare_electron_affinity_eV": -0.16}, "fit": "4 cells of Rb₂PtS₂(001) on 2 of GeAsSe(001), with [2-10] along [100], in 103.7 Å² and 196 atoms; the film is strained by −0.8% and −1.1% in the plane and +0.7% along its normal", "values": {"valence_offset_eV": 1.45, "conduction_offset_eV": 1.58, "work_of_separation_J_per_m2": 0.38, "shortest_distance_across_A": 3.48, "interface_dipole_eV": -2.34, "alignment": "staggered (type II), with the lower conduction edge in GeAsSe and the higher valence edge in Rb₂PtS₂"}, "standard_errors": {}, "definitions": {"valence_offset_eV": "The film's valence edge less the substrate's.", "conduction_offset_eV": "The film's conduction edge less the substrate's.", "work_of_separation_J_per_m2": "The energy to part the interface into two relaxed slabs, with the film still strained.", "shortest_distance_across_A": "The shortest distance between an atom of the substrate and one of the film.", "interface_dipole_eV": "How far joining raises the film's levels against the substrate's, from where a common vacuum level puts them."}, "search": ["the learned potential PET-MAD, with D3's dispersion, relaxed 32 placings, and has a work of separation of 0.54 J/m² for this one", "GeAsSe ends, before relaxing and in one cell of its face, in As₂Se₂, Ge₃ at 1.6 Å, Ge at 1.8 Å", "Rb₂PtS₂ ends, before relaxing and in one cell of its face, in Rb, PtS₂ at 1.9 Å"], "other_endings": [], "bonding": "shortest distance across 3.48 Å (Rb–Se, the film's atom first); contacts within 1.17 times their covalent radii and 0.7 Å of both atoms' shortest: Rb–Se 7.7 per nm² at 3.48–3.80 Å, Rb–As 5.8 per nm² at 3.61–3.95 Å", "structure": {"cell_A": [[10.182, 0.0, 0.0], [0.0, 10.189, 0.0], [0.0, 0.0, 60.48]], "symbols": "Se Se As As Ge Ge Ge Ge As As Se Se Se Se As As Ge Ge Ge Ge As As Se Se Se Se As As Ge Ge Ge Ge As As Se Se Se Se As As Ge Ge Ge Ge As As Se Se Se Se As As Ge Ge Ge Ge As As Se Se Se Se As As Ge Ge Ge Ge As As Se Se Se Se As As Ge Ge Ge Ge As As Se Se Se Se As As Ge Ge Ge Ge As As Se Se Rb Pt S S Rb Rb Pt S S Rb Rb Pt S S Rb Rb Pt S S Rb Rb Pt S S Rb Rb Pt S S Rb Rb Pt S S Rb Rb Pt S S Rb Rb Pt S S Rb Rb Pt S S Rb Rb Pt S S Rb Rb Pt S S Rb Rb Pt S S Rb Rb Pt S S Rb Rb Pt S S Rb Rb Pt S S Rb Rb Pt S S Rb Rb Pt S S Rb Rb Pt S S Rb Rb Pt S S Rb", "substrate_atoms": 96, "positions_from_the_learned_potential_A": [[4.74, 1.58, 6.76], [2.9, 8.61, 6.76], [0.4, 5.96, 7.04], [2.15, 4.23, 7.04], [3.82, 10.19, 8.24], [1.52, 7.64, 8.44], [1.03, 2.56, 8.44], [3.82, 5.1, 8.64], [0.41, 9.31, 9.84], [2.15, 0.88, 9.84], [4.72, 3.49, 10.12], [2.92, 6.7, 10.12], [0.36, 6.69, 12.74], [2.18, 3.5, 12.74], [4.69, 0.87, 12.97], [2.95, 9.32, 12.97], [1.27, 5.09, 14.23], [3.6, 2.55, 14.4], [4.04, 7.64, 14.4], [1.27, 0.0, 14.58], [4.69, 4.22, 15.83], [2.95, 5.97, 15.83], [0.36, 8.6, 16.06], [2.18, 1.59, 16.06], [4.73, 1.59, 18.66], [2.91, 8.6, 18.66], [0.4, 5.97, 18.9], [2.15, 4.22, 18.9], [3.82, 0.0, 20.15], [1.5, 7.64, 20.32], [1.05, 2.55, 20.32], [3.82, 5.09, 20.5], [0.4, 9.32, 21.75], [2.15, 0.87, 21.75], [4.73, 3.5, 21.98], [2.91, 6.69, 21.98], [0.26, 6.65, 24.69], [2.08, 3.48, 24.6], [4.7, 0.86, 24.78], [2.92, 9.3, 24.78], [1.2, 5.05, 26.13], [3.59, 2.54, 26.17], [4.02, 7.62, 26.17], [1.29, 10.12, 26.45], [4.68, 4.19, 27.6], [2.93, 5.96, 27.6], [0.42, 8.57, 28.05], [2.36, 1.45, 27.93], [9.83, 1.58, 6.76], [7.99, 8.61, 6.76], [5.49, 5.96, 7.04], [7.24, 4.23, 7.04], [8.91, 10.19, 8.24], [6.61, 7.64, 8.44], [6.12, 2.56, 8.44], [8.91, 5.1, 8.64], [5.5, 9.31, 9.84], [7.24, 0.88, 9.84], [9.81, 3.49, 10.12], [8.02, 6.7, 10.12], [5.46, 6.69, 12.74], [7.27, 3.5, 12.74], [9.78, 0.87, 12.97], [8.04, 9.32, 12.97], [6.36, 5.09, 14.23], [8.69, 2.55, 14.4], [9.13, 7.64, 14.4], [6.36, 0.0, 14.58], [9.78, 4.22, 15.83], [8.04, 5.97, 15.83], [5.46, 8.6, 16.06], [7.27, 1.59, 16.06], [9.82, 1.59, 18.66], [8.0, 8.6, 18.66], [5.49, 5.97, 18.9], [7.24, 4.22, 18.9], [8.91, 0.0, 20.15], [6.59, 7.64, 20.32], [6.14, 2.55, 20.32], [8.91, 5.09, 20.5], [5.49, 9.32, 21.75], [7.24, 0.87, 21.75], [9.82, 3.5, 21.98], [8.0, 6.69, 21.98], [5.53, 6.67, 24.6], [7.35, 3.5, 24.69], [9.76, 0.86, 24.95], [8.03, 9.29, 24.94], [6.4, 5.1, 26.12], [8.67, 2.52, 26.41], [9.11, 7.63, 26.4], [6.32, 0.03, 26.46], [9.78, 4.21, 27.82], [8.01, 5.94, 27.81], [5.25, 8.69, 27.93], [7.19, 1.58, 28.05], [10.16, 1.22, 53.72], [7.61, 3.76, 52.02], [9.97, 3.96, 52.02], [2.71, 1.02, 52.02], [10.15, 1.22, 50.06], [8.88, 5.04, 48.99], [1.25, 2.49, 47.07], [1.06, 0.13, 47.07], [9.07, 2.3, 47.07], [8.88, 5.04, 45.18], [10.16, 1.22, 44.04], [7.61, 3.76, 42.14], [9.97, 3.95, 42.14], [2.71, 1.03, 42.14], [10.16, 1.22, 40.25], [8.88, 5.04, 39.11], [1.25, 2.49, 37.21], [1.06, 0.13, 37.22], [9.07, 2.3, 37.22], [8.89, 5.04, 35.29], [10.17, 1.22, 34.14], [7.62, 3.77, 32.29], [9.96, 3.97, 32.31], [2.72, 1.03, 32.29], [10.08, 1.25, 30.34], [7.62, 8.86, 53.72], [5.06, 1.22, 52.02], [7.42, 1.41, 52.02], [0.16, 8.66, 52.02], [7.61, 8.86, 50.06], [6.34, 2.49, 48.99], [8.88, 10.13, 47.07], [8.69, 7.78, 47.07], [6.53, 9.94, 47.07], [6.34, 2.49, 45.18], [7.61, 8.86, 44.04], [5.06, 1.22, 42.14], [7.42, 1.41, 42.14], [0.16, 8.67, 42.14], [7.61, 8.86, 40.25], [6.34, 2.49, 39.11], [8.88, 10.13, 37.21], [8.69, 7.78, 37.22], [6.53, 9.94, 37.22], [6.34, 2.49, 35.28], [7.61, 8.86, 34.14], [5.07, 1.23, 32.28], [7.41, 1.42, 32.29], [0.19, 8.67, 32.3], [7.7, 8.85, 30.34], [5.07, 6.31, 53.72], [2.52, 8.86, 52.02], [4.87, 9.05, 52.02], [7.8, 6.12, 52.02], [5.06, 6.31, 50.06], [3.79, 10.13, 48.99], [6.34, 7.58, 47.07], [6.15, 5.23, 47.07], [3.98, 7.39, 47.07], [3.79, 10.13, 45.18], [5.06, 6.31, 44.04], [2.52, 8.86, 42.14], [4.88, 9.05, 42.14], [7.8, 6.12, 42.14], [5.07, 6.31, 40.25], [3.79, 10.13, 39.11], [6.34, 7.58, 37.21], [6.15, 5.23, 37.22], [3.98, 7.39, 37.22], [3.79, 10.13, 35.27], [5.09, 6.33, 34.16], [2.53, 8.87, 32.29], [4.88, 9.07, 32.28], [7.83, 6.12, 32.3], [5.12, 6.31, 30.47], [2.52, 3.76, 53.72], [10.16, 6.31, 52.02], [2.33, 6.5, 52.02], [5.26, 3.57, 52.02], [2.52, 3.77, 50.06], [1.25, 7.58, 48.99], [3.79, 5.04, 47.07], [3.6, 2.68, 47.07], [1.44, 4.85, 47.07], [1.25, 7.59, 45.18], [2.52, 3.76, 44.04], [10.16, 6.31, 42.14], [2.33, 6.5, 42.14], [5.25, 3.57, 42.14], [2.52, 3.77, 40.25], [1.25, 7.59, 39.11], [3.79, 5.04, 37.21], [3.6, 2.68, 37.22], [1.44, 4.85, 37.22], [1.25, 7.59, 35.28], [2.53, 3.77, 34.16], [10.17, 6.32, 32.29], [2.34, 6.52, 32.3], [5.27, 3.58, 32.3], [2.49, 3.8, 30.47]], "relaxed_positions_A": [[4.74, 1.58, 6.76], [2.9, 8.61, 6.76], [0.4, 5.96, 7.04], [2.15, 4.23, 7.04], [3.82, 10.19, 8.24], [1.52, 7.64, 8.44], [1.03, 2.56, 8.44], [3.82, 5.1, 8.64], [0.41, 9.31, 9.84], [2.15, 0.88, 9.84], [4.72, 3.49, 10.12], [2.92, 6.7, 10.12], [0.36, 6.69, 12.74], [2.18, 3.5, 12.74], [4.69, 0.87, 12.97], [2.95, 9.32, 12.97], [1.27, 5.09, 14.23], [3.6, 2.55, 14.4], [4.04, 7.64, 14.4], [1.27, 0.0, 14.58], [4.69, 4.22, 15.83], [2.95, 5.97, 15.83], [0.36, 8.6, 16.06], [2.18, 1.59, 16.06], [4.73, 1.59, 18.66], [2.91, 8.6, 18.66], [0.4, 5.97, 18.9], [2.15, 4.22, 18.9], [3.82, 0.0, 20.15], [1.5, 7.64, 20.32], [1.05, 2.55, 20.32], [3.82, 5.09, 20.5], [0.4, 9.32, 21.75], [2.15, 0.87, 21.75], [4.73, 3.5, 21.98], [2.91, 6.69, 21.98], [0.28, 6.69, 24.67], [2.08, 3.43, 24.59], [4.7, 0.83, 24.77], [2.92, 9.32, 24.77], [1.21, 5.04, 26.09], [3.6, 2.53, 26.17], [4.01, 7.62, 26.17], [1.3, 10.12, 26.47], [4.67, 4.21, 27.6], [2.94, 5.93, 27.6], [0.42, 8.54, 28.04], [2.38, 1.47, 27.93], [9.83, 1.58, 6.76], [7.99, 8.61, 6.76], [5.49, 5.96, 7.04], [7.24, 4.23, 7.04], [8.91, 10.19, 8.24], [6.61, 7.64, 8.44], [6.12, 2.56, 8.44], [8.91, 5.1, 8.64], [5.5, 9.31, 9.84], [7.24, 0.88, 9.84], [9.81, 3.49, 10.12], [8.02, 6.7, 10.12], [5.46, 6.69, 12.74], [7.27, 3.5, 12.74], [9.78, 0.87, 12.97], [8.04, 9.32, 12.97], [6.36, 5.09, 14.23], [8.69, 2.55, 14.4], [9.13, 7.64, 14.4], [6.36, 0.0, 14.58], [9.78, 4.22, 15.83], [8.04, 5.97, 15.83], [5.46, 8.6, 16.06], [7.27, 1.59, 16.06], [9.82, 1.59, 18.66], [8.0, 8.6, 18.66], [5.49, 5.97, 18.9], [7.24, 4.22, 18.9], [8.91, 0.0, 20.15], [6.59, 7.64, 20.32], [6.14, 2.55, 20.32], [8.91, 5.09, 20.5], [5.49, 9.32, 21.75], [7.24, 0.87, 21.75], [9.82, 3.5, 21.98], [8.0, 6.69, 21.98], [5.54, 6.72, 24.59], [7.33, 3.46, 24.67], [9.76, 0.85, 24.95], [8.03, 9.3, 24.95], [6.41, 5.1, 26.09], [8.67, 2.52, 26.39], [9.12, 7.63, 26.39], [6.31, 0.03, 26.48], [9.78, 4.22, 27.8], [8.02, 5.92, 27.8], [5.23, 8.68, 27.93], [7.19, 1.6, 28.04], [10.17, 1.23, 53.69], [7.62, 3.77, 51.99], [9.97, 3.97, 51.99], [2.72, 1.03, 51.99], [10.16, 1.23, 50.03], [8.89, 5.05, 48.96], [1.25, 2.5, 47.04], [1.07, 0.14, 47.04], [9.08, 2.31, 47.04], [8.89, 5.05, 45.15], [10.16, 1.23, 44.01], [7.62, 3.77, 42.11], [9.98, 3.96, 42.11], [2.72, 1.04, 42.11], [10.17, 1.23, 40.22], [8.89, 5.05, 39.08], [1.25, 2.5, 37.18], [1.07, 0.14, 37.19], [9.08, 2.31, 37.19], [8.89, 5.05, 35.28], [10.17, 1.22, 34.16], [7.62, 3.78, 32.25], [9.96, 3.98, 32.27], [2.72, 1.03, 32.24], [10.1, 1.26, 30.39], [7.62, 8.87, 53.69], [5.07, 1.23, 51.99], [7.43, 1.42, 51.99], [0.17, 8.67, 51.99], [7.62, 8.87, 50.03], [6.35, 2.5, 48.96], [8.89, 10.14, 47.04], [8.7, 7.79, 47.04], [6.53, 9.95, 47.04], [6.35, 2.5, 45.15], [7.62, 8.87, 44.01], [5.07, 1.23, 42.11], [7.43, 1.42, 42.11], [0.17, 8.68, 42.11], [7.62, 8.87, 40.22], [6.35, 2.5, 39.08], [8.89, 10.14, 37.18], [8.7, 7.79, 37.19], [6.53, 9.95, 37.19], [6.35, 2.5, 35.28], [7.62, 8.87, 34.16], [5.07, 1.23, 32.24], [7.41, 1.43, 32.26], [0.19, 8.67, 32.25], [7.69, 8.85, 30.39], [5.08, 6.32, 53.69], [2.53, 8.87, 51.99], [4.88, 9.06, 51.99], [7.81, 6.13, 51.99], [5.07, 6.32, 50.03], [3.8, 10.14, 48.96], [6.35, 7.59, 47.04], [6.16, 5.24, 47.04], [3.99, 7.4, 47.04], [3.8, 10.14, 45.15], [5.07, 6.32, 44.01], [2.53, 8.87, 42.11], [4.88, 9.06, 42.11], [7.81, 6.13, 42.11], [5.07, 6.32, 40.22], [3.8, 10.14, 39.08], [6.35, 7.59, 37.18], [6.16, 5.24, 37.19], [3.99, 7.4, 37.19], [3.8, 10.14, 35.27], [5.08, 6.33, 34.18], [2.54, 8.87, 32.24], [4.89, 9.08, 32.24], [7.83, 6.13, 32.27], [5.12, 6.31, 30.51], [2.53, 3.77, 53.69], [10.16, 6.32, 51.99], [2.34, 6.51, 51.99], [5.26, 3.58, 51.99], [2.53, 3.78, 50.03], [1.26, 7.59, 48.96], [3.8, 5.05, 47.04], [3.61, 2.69, 47.04], [1.44, 4.86, 47.04], [1.26, 7.6, 45.15], [2.53, 3.77, 44.01], [10.16, 6.32, 42.11], [2.34, 6.51, 42.11], [5.26, 3.58, 42.11], [2.53, 3.78, 40.22], [1.25, 7.6, 39.08], [3.8, 5.05, 37.18], [3.61, 2.69, 37.19], [1.44, 4.86, 37.19], [1.25, 7.6, 35.28], [2.53, 3.77, 34.18], [10.17, 6.32, 32.25], [2.34, 6.53, 32.28], [5.27, 3.58, 32.27], [2.49, 3.81, 30.51]], "largest_force_eV_per_A": 0.014}, "notes_on_the_results": {"warnings": ["The slab of Rb₂PtS₂ carries a field, by which its levels are put 0.12 eV higher at the interface than in its middle. The values are less sure for that."]}, "run_times": ["structure search with the learned potential PET-MAD and D3 (196 atoms): 437 s on 16 vCPUs (AMD EPYC).", "r²SCAN+rVV10 potentials and edges of a bulk crystal in our DFT code, 2 runs (5 to 24 atoms): 21 to 32 s each on 16 vCPUs (Intel Xeon).", "HSE06 band edges of a bulk crystal in our DFT code (24 atoms): 33 s on 60 vCPUs (Intel Xeon).", "HSE06 band edges of a bulk crystal in our DFT code (5 atoms): 13 s on 16 vCPUs (AMD EPYC).", "r²SCAN+rVV10 relaxation of a slab in our DFT code, 3 runs (96 to 196 atoms): 53 to 1,325 s each on 16 vCPUs (AMD EPYC, Intel Xeon).", "r²SCAN+rVV10 single point of a slab in our DFT code, 3 runs (96 to 196 atoms): 118 to 439 s each on 16 vCPUs (AMD EPYC, Intel Xeon)."]}